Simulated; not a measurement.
{"series": "Mn clusters on Rh(111)", "what_changes": "the number of atoms", "about": "These values are gathered from the members' own records, and the series may have further members that aren't given here. A pair of members is compared in the methods that have both. The methods disagree on it if two put it in opposite orders, each by more than any stated margin, and it's otherwise too close to tell if one is within that margin. Signs are counted likewise. A percentage is null where the mean size is within the margin. Agreement between methods doesn't show that they're right.", "quantities": [{"quantity": "binding of the last atom, against a lone adatom, in eV", "methods_and_checks": ["Slab DFT in our DFT code, on the lowest flat and heaped clusters that a search with learned potentials and DFT found. Each semilocal method relaxed those, and any hybrid's or VASP's values are single points. A positive binding is a gain. One that breaks or much stretches a bond of the slab counts as reacted, and is used only where no other was found, or where most clusters react. A cluster is heaped if an atom sits on top of others, or stands over 1.2 Å above one and clearly further from the slab, so an upright one counts. Any other is called flat, and can be tilted, puckered or even three-dimensional. Either may be a saddle. This method missed our own marks against measurements. In r²SCAN+rVV10, dimers' binding on metals had a median error of 47% (0.09 eV; always guessing the measured median gives 34%), too strong in 6 of 14, with the right sign in 10 of 11 changes over 0.1 eV. Lone atoms' binding, nearly all on metals, had a median error of 26% (0.53 eV; always guessing the measured median gives 15%), too strong in 21 of 26, with the right sign in 48 of 62 changes over 0.1 eV. Whether the flat cluster of six is the lower gave the observed wetting in 50 of 59 pairs, and wrongly said 'wets' in 9 and 'does not wet' in 0, while guessing that metals alone are wetted gets 50. No nitride, silica or passivated face was among these. The search can miss a form's lowest cluster, and the slab, its mesh or a sheet's cell can be too small. A search of twice the effort from another seed, on 25 random pairs whose surface mostly stays intact, ended over 0.1 eV lower for 8 of 129 structures and as much higher for 1 (by at most 1.2 eV, or 11% of that one's binding against free atoms). It found 6 forms that the first hadn't, and missed 3. With a denser mesh (and a metal one layer thicker) or a wider sheet, the binding per atom of 12 clusters of four against free atoms moved by at most 0.09 eV (2%). Heaped less flat moved by at most 0.11 eV (10% of its mean size), but for one case whose new search missed the lowest heap, by 2.0 eV."], "members": [{"member": "2 atoms", "note": "Its own record lists doubts.", "PBEsol": 0.13, "r²SCAN+rVV10": 0.0, "RPBE": 0.12}, {"member": "3 atoms", "note": "Its own record lists doubts.", "PBEsol": 0.38, "r²SCAN+rVV10": 0.29, "RPBE": 0.31}, {"member": "4 atoms", "note": "Its own record lists doubts.", "PBEsol": 0.3, "r²SCAN+rVV10": 0.09, "RPBE": 0.21}, {"member": "5 atoms", "note": "Its own record lists doubts.", "PBEsol": 0.42, "r²SCAN+rVV10": 0.3, "RPBE": 0.33}, {"member": "6 atoms", "note": "Its own record lists doubts.", "PBEsol": 0.41, "r²SCAN+rVV10": 0.26, "RPBE": 0.31}], "agreement": {"margin": 0.05, "all methods": {"on_each_member's_sign": {"agree": 4, "disagree": 0, "too_close_to_tell": 1}, "on_each_pair's_order": {"agree": 7, "disagree": 0, "too_close_to_tell": 3}}, "r²SCAN+rVV10 against PBEsol": {"on_each_member's_sign": {"agree": 4, "disagree": 0, "too_close_to_tell": 1}, "on_each_pair's_order": {"agree": 7, "disagree": 0, "too_close_to_tell": 3}, "mean_difference": -0.14, "mean_absolute_difference_as_percent_of_the_mean_size": 42.7, "mean_absolute_difference_in_changes_between_members_as_percent_of_their_mean_size": 39.1}, "RPBE against PBEsol": {"on_each_member's_sign": {"agree": 5, "disagree": 0}, "on_each_pair's_order": {"agree": 7, "disagree": 0, "too_close_to_tell": 3}, "mean_difference": -0.072, "mean_absolute_difference_as_percent_of_the_mean_size": 22.0, "mean_absolute_difference_in_changes_between_members_as_percent_of_their_mean_size": 29.0}}}, {"quantity": "heaped less flat, for the whole cluster (positive if flat is lower), in eV", "methods_and_checks": ["Slab DFT in our DFT code, on the lowest flat and heaped clusters that a search with learned potentials and DFT found. Each semilocal method relaxed those, and any hybrid's or VASP's values are single points. A positive binding is a gain. One that breaks or much stretches a bond of the slab counts as reacted, and is used only where no other was found, or where most clusters react. A cluster is heaped if an atom sits on top of others, or stands over 1.2 Å above one and clearly further from the slab, so an upright one counts. Any other is called flat, and can be tilted, puckered or even three-dimensional. Either may be a saddle. This method missed our own marks against measurements. In r²SCAN+rVV10, dimers' binding on metals had a median error of 47% (0.09 eV; always guessing the measured median gives 34%), too strong in 6 of 14, with the right sign in 10 of 11 changes over 0.1 eV. Lone atoms' binding, nearly all on metals, had a median error of 26% (0.53 eV; always guessing the measured median gives 15%), too strong in 21 of 26, with the right sign in 48 of 62 changes over 0.1 eV. Whether the flat cluster of six is the lower gave the observed wetting in 50 of 59 pairs, and wrongly said 'wets' in 9 and 'does not wet' in 0, while guessing that metals alone are wetted gets 50. No nitride, silica or passivated face was among these. The search can miss a form's lowest cluster, and the slab, its mesh or a sheet's cell can be too small. A search of twice the effort from another seed, on 25 random pairs whose surface mostly stays intact, ended over 0.1 eV lower for 8 of 129 structures and as much higher for 1 (by at most 1.2 eV, or 11% of that one's binding against free atoms). It found 6 forms that the first hadn't, and missed 3. With a denser mesh (and a metal one layer thicker) or a wider sheet, the binding per atom of 12 clusters of four against free atoms moved by at most 0.09 eV (2%). Heaped less flat moved by at most 0.11 eV (10% of its mean size), but for one case whose new search missed the lowest heap, by 2.0 eV."], "members": [{"member": "4 atoms", "note": "Its own record lists doubts.", "PBEsol": 1.89, "r²SCAN+rVV10": 2.01, "RPBE": 1.67}, {"member": "5 atoms", "note": "Its own record lists doubts.", "PBEsol": 1.44, "r²SCAN+rVV10": 1.71, "RPBE": 1.29}, {"member": "6 atoms", "note": "Its own record lists doubts.", "PBEsol": 1.33, "r²SCAN+rVV10": 1.58, "RPBE": 1.19}], "agreement": {"margin": 0.05, "all methods": {"on_each_member's_sign": {"agree": 3, "disagree": 0}, "on_each_pair's_order": {"agree": 3, "disagree": 0}}, "r²SCAN+rVV10 against PBEsol": {"on_each_member's_sign": {"agree": 3, "disagree": 0}, "on_each_pair's_order": {"agree": 3, "disagree": 0}, "mean_difference": 0.213, "mean_absolute_difference_as_percent_of_the_mean_size": 13.7, "mean_absolute_difference_in_changes_between_members_as_percent_of_their_mean_size": 26.8}, "RPBE against PBEsol": {"on_each_member's_sign": {"agree": 3, "disagree": 0}, "on_each_pair's_order": {"agree": 3, "disagree": 0}, "mean_difference": -0.17, "mean_absolute_difference_as_percent_of_the_mean_size": 10.9, "mean_absolute_difference_in_changes_between_members_as_percent_of_their_mean_size": 14.3}}}]}